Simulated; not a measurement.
{"material": "Pm-3m CsPbF₃(110) on R-3c GaBO₃(10-14)", "family": "junctions of semiconductors and insulators", "design": {"substrate": "GaBO3", "film": "CsPbF3", "fit": 1}, "method": "One abrupt interface between two stoichiometric slabs in vacuum, at 0 K, with the film strained to the substrate. Indices are on the axes of each space group's standard setting. Each crystal was relaxed beforehand in r²SCAN+rVV10 in VASP. The learned potential PET-MAD ranked its faces and endings, and with D3 chose the arrangement, and but for magnetic metals and some other magnets set the film's thinning and inner displacements and each slab's far face, which DFT holds as they are. r²SCAN+rVV10 in our DFT code (PAW, 480 eV, dipole correction) relaxed up to 6 Å on each side of the interface, and the same atoms of each slab alone, for up to three pairs of endings. The values are those of the pair with the highest work of separation less the cost of its two cuts, which is the potential's less what the bare slabs gain in DFT. Band edges are those of the unstrained bulk crystals in HSE06, plus any spin–orbit shift, lined up by the atoms' potentials in each slab's middle, and followed to the interface along any field there. The spin–orbit shifts of CsPbF₃ are HSE06's own, on that build. They're how far the whole zone's edges move, against the mean potential, when the coupling is turned on. The spin–orbit shifts of GaBO₃ are from r²SCAN in VASP.", "check_against_measurements": {"summary": "The valence offsets were compared with published measurements on 103 pairs, whatever face was measured, and the conduction offsets on 40, many of them derived from measured gaps. They were 0.91 and 0.93 eV off (root mean square). Half of the valence offsets were within 0.38 eV, but 19 missed by over 1 eV, and the worst by 3.9 eV. Sorted afterwards, those with a face that is said to be made neutral by a partly filled plane, or with a warning of a field, did no better than predicting no change, and those with a gap of over 6 eV were about 1.2 eV off. The work and the dipole are unchecked. About a fifth of the library was added after this comparison: most of its magnets, ordered alloys and semimetals, every crystal of over 24 atoms, and those with Pr, Nd or a noble gas.", "properties": {"valence offset": {"bar": "missed, with a mean error in a change of 0.92 eV, against a bar of 0.35 and 1.76 for predicting no change", "least_change_taken_as_resolved": "0.95 eV"}, "conduction offset": {"bar": "missed, with a mean error in a change of 0.70 eV, against a bar of 0.35 and 1.42 for predicting no change", "least_change_taken_as_resolved": "0.95 eV"}}}, "known_limit": "Our DFT code often warns that a k-mesh, which is shifted off Γ, lacks the crystal's symmetry. For 107 bulk crystals with that warning, the HSE06 gaps were within 0.1 eV of VASP's. Its effect on the slabs is untested.", "warnings": ["Nothing tests how far the two crystals would react in time, or whether this interface could be grown. Other faces, endings or oxygen contents can give very different values."], "caution": "Some of these results are doubtful; see the notes after them.", "substrate": {"formula": "GaBO3", "space_group": "R-3c", "lattice_lengths_A": [4.572, 4.572, 14.143], "face": "(10-14)", "cells_in_the_ending": 1, "outer_planes_before_relaxing": "O₂, Ga₂B₂O₂ at 0.8 Å, O₂ at 1.6 Å, O₂ at 2.6 Å", "on_the_relaxed_bare_face": "each element's outermost atom lies at a depth of 0.0 Å for O, 0.7 Å for B and 0.9 Å for Ga", "hse06_gap_eV": 6.31, "r2scan_rvv10_gap_without_spin_orbit_coupling_eV": 5.06, "spin_orbit_coupling_included": true, "bare_ionisation_energy_eV": 9.39, "bare_electron_affinity_eV": 3.08}, "film": {"formula": "CsPbF3", "space_group": "Pm-3m", "lattice_lengths_A": [4.801, 4.801, 4.801], "face": "(110)", "cells_in_the_ending": 1, "outer_planes_before_relaxing": "F, CsPbF at 1.7 Å (the cut goes through a plane of F₂, and leaves it partly filled, with F)", "on_the_relaxed_bare_face": "each element's outermost atom lies at a depth of 0.0 Å for F, 0.8 Å for Pb and 1.1 Å for Cs", "note": "The lattice lengths are the unstrained crystal's, and the bare levels the strained film's.", "hse06_gap_eV": 2.59, "r2scan_rvv10_gap_without_spin_orbit_coupling_eV": 3.04, "spin_orbit_coupling_included": true, "bare_ionisation_energy_eV": 4.75, "bare_electron_affinity_eV": 2.16}, "fit": "1 cell of CsPbF₃(110) on 1 of GaBO₃(10-14), with [001] along [1-210], in 32.4 Å² and 100 atoms; the film is strained by +4.2% and −4.8% in the plane and −0.6% along its normal", "values": {"valence_offset_eV": 2.64, "conduction_offset_eV": -1.07, "work_of_separation_J_per_m2": 0.94, "shortest_distance_across_A": 1.91, "interface_dipole_eV": -1.99, "alignment": "straddling (type I), with the lower conduction edge in CsPbF₃ and the higher valence edge in CsPbF₃"}, "standard_errors": {}, "definitions": {"valence_offset_eV": "The film's valence edge less the substrate's.", "conduction_offset_eV": "The film's conduction edge less the substrate's.", "work_of_separation_J_per_m2": "The energy to part the interface into two relaxed slabs, with the film still strained.", "shortest_distance_across_A": "The shortest distance between an atom of the substrate and one of the film.", "interface_dipole_eV": "How far joining raises the film's levels against the substrate's, from where a common vacuum level puts them."}, "search": ["the learned potential PET-MAD, with D3's dispersion, relaxed 32 placings, and has a work of separation of 0.93 J/m² for this one", "GaBO₃ ends, before relaxing and in one cell of its face, in O₂, Ga₂B₂O₂ at 0.8 Å, O₂ at 1.6 Å, O₂ at 2.6 Å", "CsPbF₃ ends, before relaxing and in one cell of its face, in F, CsPbF at 1.7 Å (the cut goes through a plane of F₂, and leaves it partly filled, with F)"], "other_endings": [], "bonding": "shortest distance across 1.91 Å (F–Ga, the film's atom first); contacts within 1.17 times their covalent radii and 0.7 Å of both atoms' shortest: F–Ga 3.1 per nm² at 1.91 Å, Cs–O 6.2 per nm² at 3.13–3.29 Å, Cs–B 3.1 per nm² at 3.32 Å", "structure": {"cell_A": [[4.572, 0.0, 0.0], [0.0, 7.078, 0.0], [0.0, 0.0, 51.2]], "symbols": "O O Ga Ga B B O O O O O O Ga Ga B B O O O O O O Ga Ga B B O O O O O O Ga Ga B B O O O O O O Ga Ga B B O O O O O O Ga Ga B B O O O O O O Ga Ga B B O O O O F Cs Pb F F F Cs Pb F F F Cs Pb F F F Cs Pb F F F Cs Pb F F F Cs Pb F F", "substrate_atoms": 70, "positions_from_the_learned_potential_A": [[1.49, 4.34, 6.89], [3.08, 0.8, 6.89], [4.49, 7.06, 7.8], [0.08, 3.52, 7.8], [2.36, 1.7, 7.59], [2.21, 5.24, 7.59], [0.96, 1.72, 7.56], [3.61, 5.26, 7.56], [3.01, 2.64, 8.43], [1.56, 6.18, 8.43], [3.87, 0.25, 9.6], [0.7, 3.79, 9.6], [2.31, 2.92, 10.31], [2.26, 6.46, 10.31], [0.0, 4.7, 10.36], [4.57, 1.16, 10.36], [3.2, 4.7, 10.31], [1.37, 1.16, 10.31], [0.69, 5.59, 11.14], [3.88, 2.05, 11.14], [1.6, 3.22, 12.18], [2.97, 6.76, 12.18], [4.57, 5.88, 12.98], [4.57, 2.34, 12.98], [2.29, 0.57, 12.98], [2.29, 4.11, 12.98], [0.91, 0.57, 12.98], [3.66, 4.11, 12.98], [2.97, 1.46, 13.77], [1.6, 5.0, 13.77], [3.88, 6.18, 14.82], [0.69, 2.64, 14.82], [2.29, 1.76, 15.62], [2.29, 5.3, 15.62], [4.57, 3.53, 15.62], [4.57, 7.07, 15.62], [3.19, 3.53, 15.62], [1.38, 7.07, 15.62], [0.69, 4.42, 16.41], [3.88, 0.88, 16.41], [1.6, 2.05, 17.46], [2.97, 5.59, 17.46], [4.57, 4.71, 18.25], [4.57, 1.17, 18.25], [2.29, 6.48, 18.25], [2.29, 2.94, 18.25], [0.91, 6.48, 18.25], [3.66, 2.94, 18.25], [2.97, 0.29, 19.05], [1.6, 3.83, 19.05], [3.88, 5.02, 20.11], [0.69, 1.44, 20.09], [2.28, 0.58, 20.92], [2.3, 4.15, 20.87], [4.57, 2.34, 20.84], [4.56, 5.92, 20.91], [3.2, 2.34, 20.91], [1.37, 5.9, 20.94], [0.7, 3.25, 21.6], [3.87, 6.8, 21.7], [1.54, 0.9, 22.8], [2.98, 4.39, 22.76], [0.04, 3.52, 23.34], [4.51, 0.02, 23.58], [2.33, 5.31, 23.6], [2.17, 1.85, 23.61], [0.93, 5.28, 23.65], [3.56, 1.84, 23.7], [3.04, 6.16, 24.35], [1.45, 2.75, 24.33], [0.47, 3.87, 44.31], [2.75, 5.18, 43.2], [0.47, 1.79, 43.48], [2.75, 2.07, 43.02], [0.46, 6.9, 41.75], [0.47, 2.96, 41.59], [2.75, 1.53, 40.02], [0.47, 5.14, 40.06], [2.75, 5.51, 39.75], [0.47, 3.31, 38.41], [0.47, 6.85, 38.41], [2.75, 5.08, 36.72], [0.47, 1.54, 36.72], [2.75, 1.54, 36.72], [0.47, 6.85, 35.03], [0.47, 3.31, 35.03], [2.75, 1.54, 33.34], [0.47, 5.08, 33.34], [2.75, 5.08, 33.34], [0.47, 3.31, 31.66], [0.47, 6.85, 31.66], [2.74, 5.08, 30.05], [0.47, 1.61, 29.96], [2.77, 1.91, 30.38], [0.4, 6.71, 28.29], [0.42, 3.41, 28.37], [2.79, 1.54, 26.82], [0.41, 5.22, 26.57], [2.67, 5.33, 27.23], [0.53, 0.29, 25.42]], "relaxed_positions_A": [[1.49, 4.34, 6.89], [3.08, 0.8, 6.89], [4.49, 7.06, 7.8], [0.08, 3.52, 7.8], [2.36, 1.7, 7.59], [2.21, 5.24, 7.59], [0.96, 1.72, 7.56], [3.61, 5.26, 7.56], [3.01, 2.64, 8.43], [1.56, 6.18, 8.43], [3.87, 0.25, 9.6], [0.7, 3.79, 9.6], [2.31, 2.92, 10.31], [2.26, 6.46, 10.31], [0.0, 4.7, 10.36], [4.57, 1.16, 10.36], [3.2, 4.7, 10.31], [1.37, 1.16, 10.31], [0.69, 5.59, 11.14], [3.88, 2.05, 11.14], [1.6, 3.22, 12.18], [2.97, 6.76, 12.18], [4.57, 5.88, 12.98], [4.57, 2.34, 12.98], [2.29, 0.57, 12.98], [2.29, 4.11, 12.98], [0.91, 0.57, 12.98], [3.66, 4.11, 12.98], [2.97, 1.46, 13.77], [1.6, 5.0, 13.77], [3.88, 6.18, 14.82], [0.69, 2.64, 14.82], [2.29, 1.76, 15.62], [2.29, 5.3, 15.62], [4.57, 3.53, 15.62], [4.57, 7.07, 15.62], [3.19, 3.53, 15.62], [1.38, 7.07, 15.62], [0.69, 4.42, 16.41], [3.88, 0.88, 16.41], [1.6, 2.05, 17.46], [2.97, 5.59, 17.46], [4.57, 4.71, 18.25], [4.57, 1.17, 18.25], [2.29, 6.48, 18.25], [2.29, 2.94, 18.25], [0.91, 6.48, 18.25], [3.66, 2.94, 18.25], [2.97, 0.29, 19.05], [1.6, 3.83, 19.05], [3.89, 5.02, 20.1], [0.69, 1.44, 20.07], [2.28, 0.58, 20.93], [2.31, 4.14, 20.88], [4.57, 2.33, 20.84], [4.57, 5.91, 20.91], [3.2, 2.34, 20.9], [1.37, 5.89, 20.92], [0.7, 3.25, 21.58], [3.87, 6.8, 21.69], [1.54, 0.91, 22.78], [2.98, 4.39, 22.74], [0.04, 3.52, 23.34], [4.52, 0.01, 23.59], [2.32, 5.31, 23.58], [2.18, 1.85, 23.6], [0.92, 5.28, 23.61], [3.57, 1.84, 23.68], [3.02, 6.17, 24.32], [1.46, 2.75, 24.32], [0.46, 3.85, 44.26], [2.75, 5.16, 43.16], [0.46, 1.77, 43.43], [2.75, 2.05, 42.98], [0.45, 6.88, 41.7], [0.46, 2.94, 41.55], [2.75, 1.51, 39.98], [0.46, 5.13, 40.02], [2.75, 5.5, 39.7], [0.46, 3.29, 38.36], [0.46, 6.83, 38.36], [2.74, 5.06, 36.67], [0.46, 1.52, 36.67], [2.74, 1.52, 36.67], [0.46, 6.83, 34.99], [0.46, 3.29, 34.99], [2.74, 1.52, 33.3], [0.46, 5.06, 33.3], [2.74, 5.06, 33.3], [0.46, 3.29, 31.61], [0.46, 6.83, 31.61], [2.73, 5.05, 30.05], [0.46, 1.59, 29.97], [2.75, 1.93, 30.34], [0.4, 6.66, 28.24], [0.42, 3.41, 28.34], [2.77, 1.45, 26.84], [0.41, 5.13, 26.59], [2.67, 5.22, 27.21], [0.54, 0.27, 25.39]], "largest_force_eV_per_A": 0.095}, "notes_on_the_results": {"warnings": ["CsPbF₃'s bare levels, and so the dipole, are those of its partly filled plane, and may be far from a real surface's. So may the line-up, where the crystals hardly bond.", "In the joined cell, through much of the slab of CsPbF₃, some distances between neighbours have changed by about 0.4 Å beyond any strain, so it may no longer have the structure that is named.", "The comparison with measurements had no search of the whole zone, and took every spin–orbit shift from r²SCAN, so it doesn't test how the edges of CsPbF₃ are found here."]}, "run_times": ["structure search with the learned potential PET-MAD and D3 (100 atoms): 296 s on 16 vCPUs (AMD EPYC).", "r²SCAN+rVV10 potentials and edges of a bulk crystal in our DFT code, 2 runs (5 to 10 atoms): 4 to 5 s each on 16 vCPUs (AMD EPYC).", "HSE06 band edges of a bulk crystal in our DFT code, 2 runs (5 to 10 atoms): 5 to 15 s each on 16 vCPUs (AMD EPYC, Intel Xeon).", "r²SCAN+rVV10 relaxation of a slab in our DFT code, 3 runs (30 to 100 atoms): 46 to 216 s each on 16 vCPUs (Intel Xeon).", "r²SCAN+rVV10 single point of a slab in our DFT code, 3 runs (30 to 100 atoms): 43 to 96 s each on 16 vCPUs (Intel Xeon).", "HSE06 band edges of GaBO₃, at listed points and over the zone, in our DFT code (10 atoms): 13 s on 16 vCPUs (AMD EPYC).", "HSE06 band edges of CsPbF₃, at listed points and over the zone, in our DFT code (5 atoms): 9 s on 16 vCPUs (AMD EPYC).", "HSE06 band edges of CsPbF₃ over the zone, without and with spin–orbit coupling, each started from r²SCAN, in our DFT code (5 atoms): 24 s on 16 vCPUs (Intel Xeon)."]}